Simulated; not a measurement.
{"material": "Pm-3m Rb₃AuO(110) on R3c BiAlO₃(11-20)", "family": "junctions of semiconductors and insulators", "design": {"substrate": "BiAlO3", "film": "Rb3AuO", "fit": 1}, "method": "One abrupt interface between two stoichiometric slabs in vacuum, at 0 K, with the film strained to the substrate. Indices are on the axes of each space group's standard setting. Each crystal was relaxed beforehand in r²SCAN+rVV10 in VASP. The learned potential PET-MAD ranked its faces and endings, and with D3 chose the arrangement, and but for magnetic metals and some other magnets set the film's thinning and inner displacements and each slab's far face, which DFT holds as they are. r²SCAN+rVV10 in our DFT code (PAW, 480 eV, dipole correction) relaxed up to 6 Å on each side of the interface, and the same atoms of each slab alone, for up to three pairs of endings. The values are those of the pair with the highest work of separation less the cost of its two cuts, which is the potential's. Band edges are those of the unstrained bulk crystals in HSE06, plus any spin–orbit shift, lined up by the atoms' potentials in each slab's middle, and followed to the interface along any field there. The spin–orbit shifts of BiAlO₃ and Rb₃AuO are HSE06's own, on that build. They're how far the whole zone's edges move, against the mean potential, when the coupling is turned on.", "check_against_measurements": {"summary": "The valence offsets were compared with published measurements on 103 pairs, whatever face was measured, and the conduction offsets on 40, many of them derived from measured gaps. They were 0.91 and 0.93 eV off (root mean square). Half of the valence offsets were within 0.38 eV, but 19 missed by over 1 eV, and the worst by 3.9 eV. Sorted afterwards, those with a face that is said to be made neutral by a partly filled plane, or with a warning of a field, did no better than predicting no change, and those with a gap of over 6 eV were about 1.2 eV off. The work and the dipole are unchecked. About a fifth of the library was added after this comparison: most of its magnets, ordered alloys and semimetals, every crystal of over 24 atoms, and those with Pr, Nd or a noble gas.", "properties": {"valence offset": {"bar": "missed, with a mean error in a change of 0.92 eV, against a bar of 0.35 and 1.76 for predicting no change", "least_change_taken_as_resolved": "0.95 eV"}, "conduction offset": {"bar": "missed, with a mean error in a change of 0.70 eV, against a bar of 0.35 and 1.42 for predicting no change", "least_change_taken_as_resolved": "0.95 eV"}}}, "known_limit": "Our DFT code often warns that a k-mesh, which is shifted off Γ, lacks the crystal's symmetry. For 107 bulk crystals with that warning, the HSE06 gaps were within 0.1 eV of VASP's. Its effect on the slabs is untested.", "warnings": ["Nothing tests how far the two crystals would react in time, or whether this interface could be grown. Other faces, endings or oxygen contents can give very different values."], "caution": "Some of these results are doubtful; see the notes after them.", "substrate": {"formula": "BiAlO3", "space_group": "R3c", "lattice_lengths_A": [5.351, 5.351, 13.242], "face": "(11-20)", "cells_in_the_ending": 1, "outer_planes_before_relaxing": "O₂, Bi₂Al₂O at 1.4 Å, O at 1.6 Å, O₄ at 2.7 Å (the cut goes through a plane of O₄, and leaves it partly filled, with O₂)", "on_the_relaxed_bare_face": "each element's outermost atom lies at a depth of 0.0 Å for O, 0.9 Å for Bi and 1.4 Å for Al", "hse06_gap_eV": 3.56, "r2scan_rvv10_gap_without_spin_orbit_coupling_eV": 3.33, "spin_orbit_coupling_included": true, "bare_ionisation_energy_eV": null, "bare_electron_affinity_eV": null}, "film": {"formula": "Rb3AuO", "space_group": "Pm-3m", "lattice_lengths_A": [5.462, 5.462, 5.462], "face": "(110)", "cells_in_the_ending": 1, "outer_planes_before_relaxing": "Rb, RbAuO at 1.9 Å (the cut goes through a plane of Rb₂, and leaves it partly filled, with Rb)", "on_the_relaxed_bare_face": "each element's outermost atom lies at a depth of 0.0 Å for Rb, 1.4 Å for O and 1.8 Å for Au", "note": "The lattice lengths are the unstrained crystal's, and the bare levels the strained film's.", "hse06_gap_eV": 0.95, "r2scan_rvv10_gap_without_spin_orbit_coupling_eV": 0.21, "spin_orbit_coupling_included": true, "bare_ionisation_energy_eV": 1.86, "bare_electron_affinity_eV": 0.91}, "fit": "1 cell of Rb₃AuO(110) on 1 of BiAlO₃(11-20), with [001] along [1-10-1], in 40.9 Å² and 100 atoms; the film is strained by −1.0% and −2.0% in the plane and +1.4% along its normal", "values": {"valence_offset_eV": 1.58, "conduction_offset_eV": -1.03, "work_of_separation_J_per_m2": null, "shortest_distance_across_A": 2.08, "interface_dipole_eV": null, "alignment": "straddling (type I), with the lower conduction edge in Rb₃AuO and the higher valence edge in Rb₃AuO"}, "standard_errors": {"work_of_separation_J_per_m2": null, "valence_offset_eV": 0.9, "conduction_offset_eV": 0.9, "interface_dipole_eV": null, "shortest_distance_across_A": 0.38}, "definitions": {"valence_offset_eV": "The film's valence edge less the substrate's.", "conduction_offset_eV": "The film's conduction edge less the substrate's.", "work_of_separation_J_per_m2": "The energy to part the interface into two relaxed slabs, with the film still strained.", "shortest_distance_across_A": "The shortest distance between an atom of the substrate and one of the film.", "interface_dipole_eV": "How far joining raises the film's levels against the substrate's, from where a common vacuum level puts them.", "standard_errors": "Rough allowances for tied endings, a field in a slab, charge in r²SCAN's bands or a semimetal's gap on the k-mesh. They aren't statistical, and leave out the method's own error."}, "search": ["BiAlO₃ ends, before relaxing and in one cell of its face, in O₂, Bi₂Al₂O at 1.4 Å, O at 1.6 Å, O₄ at 2.7 Å (the cut goes through a plane of O₄, and leaves it partly filled, with O₂)", "Rb₃AuO ends, before relaxing and in one cell of its face, in Rb, RbAuO at 1.9 Å (the cut goes through a plane of Rb₂, and leaves it partly filled, with Rb)"], "other_endings": null, "bonding": "shortest distance across 2.08 Å (O–Bi, the film's atom first); contacts within 1.17 times their covalent radii and 0.7 Å of both atoms' shortest: O–Bi 2.4 per nm² at 2.08 Å, Rb–O 12.2 per nm² at 2.61–3.08 Å", "structure": {"cell_A": [[5.388, 0.0, 0.0], [0.073, 7.593, 0.0], [0.0, 0.0, 57.6]], "symbols": "O O O Bi Bi Al Al O O O O O O Bi Bi Al Al O O O O O O Bi Bi Al Al O O O O O O Bi Bi Al Al O O O O O O Bi Bi Al Al O O O O O O Bi Bi Al Al O O O O O O Bi Bi Al Al O O O Rb Rb Au O Rb Rb Rb Au O Rb Rb Rb Au O Rb Rb Rb Au O Rb Rb Rb Au O Rb Rb Rb Au O Rb", "substrate_atoms": 70, "positions_from_the_learned_potential_A": [[4.18, 2.32, 7.25], [4.41, 5.78, 7.42], [3.05, 0.22, 8.31], [5.23, 0.1, 8.33], [5.24, 3.9, 8.15], [3.13, 5.96, 8.75], [3.12, 2.04, 8.71], [3.18, 4.07, 8.86], [4.57, 1.87, 9.79], [1.67, 6.19, 9.77], [4.43, 6.3, 9.98], [1.84, 2.04, 9.97], [0.49, 4.06, 10.98], [2.72, 3.9, 11.28], [2.72, 0.14, 11.28], [0.31, 2.13, 11.19], [0.37, 5.93, 11.19], [0.5, 0.27, 11.53], [1.93, 5.84, 12.4], [4.39, 2.37, 12.51], [1.7, 2.36, 12.6], [4.62, 5.86, 12.71], [3.15, 0.26, 13.68], [0.06, 0.04, 13.9], [0.1, 3.84, 13.9], [3.06, 5.91, 13.9], [3.02, 2.12, 13.9], [3.19, 4.06, 14.11], [4.58, 2.07, 15.09], [1.71, 6.17, 15.17], [4.41, 6.17, 15.3], [1.89, 2.07, 15.38], [0.5, 4.06, 16.36], [2.79, 3.84, 16.57], [2.76, 0.04, 16.57], [0.33, 2.12, 16.57], [0.37, 5.91, 16.57], [0.46, 0.26, 16.79], [1.92, 5.86, 17.76], [4.37, 2.37, 17.85], [1.68, 2.37, 17.98], [4.62, 5.86, 18.06], [3.15, 0.26, 19.03], [0.06, 0.04, 19.25], [0.1, 3.84, 19.25], [3.06, 5.91, 19.25], [3.02, 2.12, 19.25], [3.19, 4.06, 19.46], [4.6, 2.1, 20.42], [1.79, 6.06, 20.63], [4.44, 6.11, 20.65], [1.91, 2.13, 20.77], [0.54, 4.08, 21.86], [2.8, 3.99, 21.71], [2.71, 0.04, 22.06], [0.33, 2.08, 21.9], [0.32, 5.96, 22.0], [0.45, 0.25, 22.09], [1.83, 5.93, 23.32], [4.35, 2.52, 23.08], [1.58, 2.26, 23.43], [4.51, 5.81, 23.41], [3.16, 0.44, 24.38], [5.11, 0.02, 25.11], [0.36, 3.74, 24.4], [3.12, 5.63, 24.54], [3.19, 2.25, 24.44], [2.75, 3.93, 24.95], [4.65, 2.13, 25.65], [3.91, 6.18, 26.04], [0.06, 0.73, 50.35], [2.78, 3.4, 49.05], [2.82, 7.04, 48.53], [0.08, 2.8, 48.91], [0.11, 5.01, 47.11], [0.08, 1.3, 46.64], [2.81, 6.72, 44.96], [2.78, 2.93, 44.96], [0.12, 6.72, 44.96], [0.06, 1.03, 43.0], [0.1, 4.83, 43.0], [2.78, 2.93, 41.04], [2.81, 6.72, 41.04], [0.08, 2.93, 41.04], [0.1, 4.83, 39.08], [0.06, 1.03, 39.08], [2.81, 6.72, 37.13], [2.78, 2.93, 37.13], [0.12, 6.72, 37.13], [0.06, 1.03, 35.17], [0.1, 4.83, 35.17], [2.78, 2.93, 33.21], [2.81, 6.72, 33.21], [0.08, 2.93, 33.21], [0.1, 5.07, 31.4], [0.04, 1.19, 30.97], [2.85, 7.16, 28.6], [2.67, 3.2, 29.76], [0.17, 6.65, 29.23], [5.21, 4.41, 27.86]], "relaxed_positions_A": [[4.18, 2.32, 7.25], [4.41, 5.78, 7.42], [3.05, 0.22, 8.31], [5.23, 0.1, 8.33], [5.24, 3.9, 8.15], [3.13, 5.96, 8.75], [3.12, 2.04, 8.71], [3.18, 4.07, 8.86], [4.57, 1.87, 9.79], [1.67, 6.19, 9.77], [4.43, 6.3, 9.98], [1.84, 2.04, 9.97], [0.49, 4.06, 10.98], [2.72, 3.9, 11.28], [2.72, 0.14, 11.28], [0.31, 2.13, 11.19], [0.37, 5.93, 11.19], [0.5, 0.27, 11.53], [1.93, 5.84, 12.4], [4.39, 2.37, 12.51], [1.7, 2.36, 12.6], [4.62, 5.86, 12.71], [3.15, 0.26, 13.68], [0.06, 0.04, 13.9], [0.1, 3.84, 13.9], [3.06, 5.91, 13.9], [3.02, 2.12, 13.9], [3.19, 4.06, 14.11], [4.58, 2.07, 15.09], [1.71, 6.17, 15.17], [4.41, 6.17, 15.3], [1.89, 2.07, 15.38], [0.5, 4.06, 16.36], [2.79, 3.84, 16.57], [2.76, 0.04, 16.57], [0.33, 2.12, 16.57], [0.37, 5.91, 16.57], [0.46, 0.26, 16.79], [1.92, 5.86, 17.76], [4.37, 2.37, 17.85], [1.68, 2.37, 17.98], [4.62, 5.86, 18.06], [3.15, 0.26, 19.03], [0.06, 0.04, 19.25], [0.1, 3.84, 19.25], [3.06, 5.91, 19.25], [3.02, 2.12, 19.25], [3.19, 4.06, 19.46], [4.6, 2.07, 20.4], [1.81, 6.02, 20.64], [4.48, 6.12, 20.56], [1.91, 2.12, 20.77], [0.43, 4.04, 21.8], [2.82, 3.99, 21.8], [2.71, 0.2, 21.96], [0.25, 2.07, 21.96], [0.28, 5.99, 21.95], [0.48, 0.25, 22.0], [1.59, 5.72, 23.34], [4.23, 2.39, 23.13], [1.5, 2.35, 23.4], [4.36, 5.68, 23.24], [2.85, 0.23, 24.15], [5.01, 0.2, 26.17], [0.48, 4.07, 24.24], [3.07, 5.94, 24.46], [3.02, 2.1, 24.44], [2.72, 4.03, 24.89], [3.67, 1.79, 26.09], [3.68, 6.25, 26.12], [-0.58, 1.56, 49.74], [2.14, 4.22, 48.44], [2.17, 7.86, 47.92], [-0.57, 3.62, 48.3], [-0.54, 5.83, 46.5], [-0.57, 2.12, 46.03], [2.17, 7.55, 44.35], [2.13, 3.75, 44.35], [-0.52, 7.55, 44.35], [-0.58, 1.85, 42.39], [-0.54, 5.65, 42.39], [2.13, 3.75, 40.43], [2.17, 7.55, 40.43], [-0.56, 3.75, 40.43], [-0.54, 5.65, 38.47], [-0.58, 1.85, 38.47], [2.17, 7.55, 36.51], [2.13, 3.75, 36.51], [-0.52, 7.55, 36.51], [-0.58, 1.85, 34.56], [-0.54, 5.65, 34.56], [2.13, 3.75, 32.6], [2.17, 7.55, 32.6], [-0.56, 3.75, 32.6], [-0.57, 5.71, 30.7], [-0.56, 1.82, 30.6], [2.44, 7.65, 28.29], [1.89, 3.82, 29.37], [-0.24, 7.78, 28.24], [4.31, 3.99, 27.34]], "largest_force_eV_per_A": 0.032}, "notes_on_the_results": {"warnings": ["BiAlO₃'s bare levels, and so the dipole, are those of its partly filled plane, and may be far from a real surface's. So may the line-up, where the crystals hardly bond.", "Rb₃AuO's bare levels, and so the dipole, are those of its partly filled plane, and may be far from a real surface's. So may the line-up, where the crystals hardly bond.", "The joined cell has rearranged, moving an atom of Bi in BiAlO₃ by 1.6 Å and an atom of Rb in Rb₃AuO by 1.8 Å, and another search could end elsewhere.", "The crystals have begun to react or mix, and the values include that. These atoms have lost at least half of their shortest bonds to their own crystal, and are bonded to the other: 1 Rb of Rb₃AuO (from O to O).", "The comparison with measurements had no search of the whole zone, and took every spin–orbit shift from r²SCAN, so it doesn't test how the edges of BiAlO₃ and Rb₃AuO are found here.", "Another pair of endings ties with the first, in this ranking or in the potential's alone, so its values could have come first."], "why_null": "Values of other_endings, bare_ionisation_energy_eV, bare_electron_affinity_eV, work_of_separation_J_per_m2 and interface_dipole_eV that aren't known to be sound are left out."}, "run_times": ["structure search with the learned potential PET-MAD and D3 (100 atoms): 658 s on 16 vCPUs (AMD EPYC).", "r²SCAN+rVV10 potentials and edges of a bulk crystal in our DFT code, 2 runs (5 to 10 atoms): 5 to 10 s each on 16 vCPUs (AMD EPYC, Intel Xeon).", "HSE06 band edges of a bulk crystal in our DFT code, 2 runs (5 to 10 atoms): 9 to 10 s each on 16 vCPUs (AMD EPYC).", "r²SCAN+rVV10 relaxation of a slab in our DFT code, 7 runs (30 to 100 atoms): 38 to 1,307 s each on 16 vCPUs (AMD EPYC, Intel Xeon).", "r²SCAN+rVV10 single point of a slab in our DFT code, 7 runs (30 to 100 atoms): 23 to 145 s each on 16 vCPUs (AMD EPYC, Intel Xeon).", "HSE06 band edges of BiAlO₃, at listed points and over the zone, in our DFT code (10 atoms): 27 s on 16 vCPUs (AMD EPYC).", "HSE06 band edges of BiAlO₃ over the zone, without and with spin–orbit coupling, each started from r²SCAN, in our DFT code (10 atoms): 549 s on 16 vCPUs (Intel Xeon).", "HSE06 band edges of Rb₃AuO, at listed points and over the zone, in our DFT code (5 atoms): 11 s on 16 vCPUs (AMD EPYC).", "HSE06 band edges of Rb₃AuO over the zone, without and with spin–orbit coupling, each started from r²SCAN, in our DFT code (5 atoms): 58 s on 16 vCPUs (Intel Xeon)."]}